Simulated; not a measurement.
{"formula": "FrIn(SO4)2", "space_group": "C2/m", "property": "effective masses", "method": {"name": "r²SCAN without spin–orbit coupling or phonons, as the bare bands' conductivity masses, averaged over each edge's carriers at 300 K", "program": "The DFT code and BoltzTraP2 26.3.1"}, "notes": ["A carrier's mass is the harmonic mean over directions.", "The distance to the next band is the least at one k-point, among the states within 0.1 eV of the edge.", "Values are capped at 50 mₑ. A heavier mass is only rough, and the interpolation's noise can make it far too light.", "Coordinates of k are in the reciprocal axes of the conventional cell.", "The remaining notes are on the crystal's structure and ground state.", "Nearly all the compounds of Fr from which the hull is built are copies of like elements' compounds, so a missing competing phase is likelier than usual.", "The gap in r²SCAN is typically 20 to 30% too narrow, by our tests."], "caution": "Some of these results are doubtful; see the notes after them.", "structure": {"cell": {"a": 8.398, "b": 5.366, "c": 8.968, "beta": 96.87}, "sites": [["Fr", "2a", 0, 0, 0], ["In", "2c", 0, 0, 0.5], ["S", "4i", 0.3802, 0, 0.6836], ["O", "4i", 0.2537, 0, 0.5536], ["O", "4i", 0.3191, 0, 0.828], ["O", "8j", 0.0168, 0.2751, 0.3283]], "relaxed_in": "r²SCAN", "starting_structure": "a guess, made by putting other elements into another crystal's structure, with its cell estimated from like compounds, by learned potentials and a fit to DFT's volumes"}, "values": {"electron_mass_mₑ": 0.66, "electron_masses_by_direction_mₑ": {"along b": 0.46, "at 21° from a": 0.77, "at 19° from [101]": 0.95}, "electron_density_of_states_mass_mₑ": 0.67, "effective_density_of_conduction_states_at_300_K_per_cm3": 1.4e+19, "conduction_bottom_at": "Γ", "distance_to_the_next_conduction_band_eV": 1.9, "hole_mass_mₑ": 5.7, "hole_masses_by_direction_mₑ": {"along b": 2.9, "at 2° from a": 6.0, "at 2° from the normal to the ab plane": "over 50"}, "hole_density_of_states_mass_mₑ": 6.7, "effective_density_of_valence_states_at_300_K_per_cm3": 4.3e+20, "valence_top_at": "zone-boundary point k = (1, 0, 0)", "distance_to_the_next_valence_band_eV": 0.1}, "ground_state": {"method": "r²SCAN", "program": "dft", "energy_above_hull_meV_per_atom": 0, "magnetic_order": "none"}, "notes_on_the_results": {"notes": ["Holes, whose edge lies at the zone-boundary point k = (1, 0, 0): 2.87 mₑ along b, 6.00 at 2° from a and 93 at 2° from the normal to the ab plane, with a harmonic mean of 5.70. Their density-of-states mass, with all bands and valleys, is 6.67 mₑ. At the edge's own wavevector, the next band lies 0.30 eV lower. Among the states within 0.1 eV of the edge, that vertical distance falls to about 0.10 eV."], "on_the_method": {"known_error": "We have no test on bands as narrow as its holes', whose masses depend strongly on the functional, and whose real carriers often hop as small polarons, while in our tests the electrons' masses of 12 semiconductors were 8% off HSE06's."}}, "run_times": {"this_property": ["r²SCAN single point with band energies, 5 runs (12 atoms, 50 k-points): from 14 s (bands at 82 k-points) to 29 s (bands at 299 k-points) on 16 vCPUs (Intel Xeon), summing to 1.7 min.", "BoltzTraP2, band interpolation and Boltzmann transport (12 atoms, 6 bands, 551 irreducible k-points): 7 s on 4 vCPUs (AMD EPYC).", "Together these used 28 vCPU-minutes."]}}